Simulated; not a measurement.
{"series": "Adsorption of the fluorocarbons on aminated monoclinic HfO₂(001), with 3.8 bridging NH₂ and 3.8 bridging OH per nm²", "what_changes": "the carbon frame", "about": "These values are gathered from the members' own records, and the series may have further members that aren't given here. A pair of members is compared in the methods that have both. The methods disagree on it if two put it in opposite orders, each by more than any stated margin, and it's otherwise too close to tell if one is within that margin. Signs are counted likewise. A percentage is null where the mean size is within the margin. Agreement between methods doesn't show that they're right.", "quantities": [{"quantity": "adsorption energy, in eV", "methods_and_checks": ["Plane-wave PAW DFT, with one adsorbate in a periodic slab's cell. A learned potential proposed the poses, r²SCAN+rVV10 relaxed the best, and the other functionals took its lowest structure, which they relaxed again on metals and left as it was elsewhere, so another form may be lower in them. Each value is for the lowest structure found in which the adsorbate stays whole, counted from the clean slab and the free adsorbate, and is negative for binding. A member that reacted in every start, or in effect in its lowest structure, is missing. Reactions weren't searched for and no barrier was calculated, so a member with no remark on a lower product may be only metastable too. Members can also differ in their cell, as each one's coverage shows, and unlike surfaces in their slab's thickness and in how fully they're ended."], "members": [{"member": "CF4", "note": "0.9 per nm²; no bond to the surface; counted from a metastable form of the clean slab; its class is unchecked against measurements", "r²SCAN+rVV10": -0.31, "rev-vdW-DF2": -0.19, "RPBE-D3": -0.16, "HSE06-D3": -0.22, "ωB97M-V": -0.3}, {"member": "C4F6", "note": "0.9 per nm²; F partly bonded to the surface's Hf at 2.80 Å; counted from a metastable form of the clean slab; the search also met a lower product of a reaction, at -2.18 eV in r²SCAN+rVV10; its class is unchecked against measurements", "r²SCAN+rVV10": -0.6, "rev-vdW-DF2": -0.42, "RPBE-D3": -0.39, "HSE06-D3": -0.52, "ωB97M-V": -0.64}, {"member": "C4F8", "note": "0.9 per nm²; F partly bonded to the surface's Hf at 2.80 Å; counted from a metastable form of the clean slab; its class is unchecked against measurements", "r²SCAN+rVV10": -0.5, "rev-vdW-DF2": -0.31, "RPBE-D3": -0.24, "HSE06-D3": -0.39, "ωB97M-V": -0.51}], "agreement": {"margin": 0.05, "all methods": {"on_each_member's_sign": {"agree": 3, "disagree": 0}, "on_each_pair's_order": {"agree": 3, "disagree": 0}}, "rev-vdW-DF2 against r²SCAN+rVV10": {"on_each_member's_sign": {"agree": 3, "disagree": 0}, "on_each_pair's_order": {"agree": 3, "disagree": 0}, "mean_difference": 0.163, "mean_absolute_difference_as_percent_of_the_mean_size": 34.8, "mean_absolute_difference_in_changes_between_members_as_percent_of_their_mean_size": 24.1}, "RPBE-D3 against r²SCAN+rVV10": {"on_each_member's_sign": {"agree": 3, "disagree": 0}, "on_each_pair's_order": {"agree": 3, "disagree": 0}, "mean_difference": 0.207, "mean_absolute_difference_as_percent_of_the_mean_size": 44.0, "mean_absolute_difference_in_changes_between_members_as_percent_of_their_mean_size": 37.9}, "HSE06-D3 against r²SCAN+rVV10": {"on_each_member's_sign": {"agree": 3, "disagree": 0}, "on_each_pair's_order": {"agree": 3, "disagree": 0}, "mean_difference": 0.0933, "mean_absolute_difference_as_percent_of_the_mean_size": 19.9, "mean_absolute_difference_in_changes_between_members_as_percent_of_their_mean_size": 10.3}, "ωB97M-V against r²SCAN+rVV10": {"on_each_member's_sign": {"agree": 3, "disagree": 0}, "on_each_pair's_order": {"agree": 3, "disagree": 0}, "mean_difference": -0.0133, "mean_absolute_difference_as_percent_of_the_mean_size": 4.3, "mean_absolute_difference_in_changes_between_members_as_percent_of_their_mean_size": 17.2}}}]}